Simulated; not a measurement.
{"formula": "Ra2CuWO6", "space_group": "I4/mmm", "property": "effective masses", "method": {"name": "r²SCAN without spin–orbit coupling or phonons, as the bare bands' conductivity masses, averaged over each edge's carriers at 300 K", "program": "The DFT code and BoltzTraP2 26.3.1", "known_error": "We have no test on magnets, whose masses depend strongly on the functional."}, "notes": ["A carrier's mass is the harmonic mean over directions.", "The distance to the next band is the least at one k-point, among the states within 0.1 eV of the edge.", "The masses are averaged over magnetic domains.", "Spin–orbit coupling on its heavy atoms can change the masses markedly.", "The moments are held in their order, which a real crystal may have lost at 300 K. Another order, even of nearly the same energy, can halve or double a heavy mass.", "Values are capped at 50 mₑ. A heavier mass is only rough, and the interpolation's noise can make it far too light.", "The remaining notes are on the crystal's structure and ground state.", "Nearly all the compounds of Ra from which the hull is built are copies of like elements' compounds, so a missing competing phase is likelier than usual.", "r²SCAN can choose the wrong magnetic order, or give one to a crystal that really has none."], "caution": "Some of these results are doubtful; see the notes after them.", "structure": {"cell": {"a": 5.584, "c": 9.117}, "sites": [["Ra", "4d", 0, 0.5, 0.25], ["Cu", "2a", 0, 0, 0], ["W", "2b", 0, 0, 0.5], ["O", "4e", 0, 0, 0.2905], ["O", "8h", 0.2538, 0.2538, 0]], "relaxed_in": "r²SCAN", "starting_structure": "a guess, made by putting other elements into another crystal's structure, with its cell estimated from like compounds, by learned potentials and a fit to DFT's volumes"}, "values": {"electron_mass_mₑ": 3.0, "electron_masses_by_direction_mₑ": {"in the ab plane": 2.0, "along c": "over 50"}, "electron_density_of_states_mass_mₑ": 8.3, "effective_density_of_conduction_states_at_300_K_per_cm3": 6e+20, "distance_to_the_next_conduction_band_of_its_spin_eV": 1.76, "hole_mass_mₑ": 2.6, "hole_masses_by_direction_mₑ": {"in the ab plane": 2.5, "along c": 2.9}, "hole_density_of_states_mass_mₑ": 12, "effective_density_of_valence_states_at_300_K_per_cm3": 1.1e+21, "distance_to_the_next_valence_band_of_its_spin_eV": 0.0}, "ground_state": {"method": "r²SCAN", "program": "dft", "energy_above_hull_meV_per_atom": 29, "magnetic_order": "antiferromagnetic"}, "notes_on_the_results": {"notes": ["Electrons: 1.98 mₑ in the ab plane and 290 along c, with a harmonic mean of 2.96. Their density-of-states mass, with all bands and valleys, is 8.27 mₑ. At the edge's own wavevector, the next band of its spin lies 2.08 eV higher. Among the states within 0.1 eV of the edge, that vertical distance falls to about 1.76 eV.", "The gap of these bands, 1.54 eV, is well under HSE06's, 3.39, but HSE06 can overstate the gaps of such compounds, so either may be the nearer.", "The magnetic cell is twice as large as the crystal's primitive cell. That folds the bands, so the next band can be the same one, brought from another wavevector.", "The remaining notes are on the crystal's structure and ground state.", "Without a U, the gap in r²SCAN of a compound with moments on an open d shell can be several times too narrow."]}, "run_times": {"this_property": ["r²SCAN single point with band energies, 7 runs (20 atoms, 128 k-points, spin-polarised): from 29 s (bands at 2 k-points) to 2.7 min (bands at 320 k-points) on 16 vCPUs (Intel Xeon), summing to 12 min.", "BoltzTraP2, band interpolation and Boltzmann transport (20 atoms, 18 bands, 678 irreducible k-points): 37 s on 4 vCPUs (AMD EPYC).", "Together these used 3.2 vCPU-hours."]}}